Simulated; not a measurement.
{"formula": "Sc3Ir2Zn", "space_group": "Cmmm", "property": "plasma frequency and Fermi velocity", "method": {"name": "r²SCAN", "program": "The DFT code and BoltzTraP2 26.3.1", "known_error": "In our tests on 28 metals, its plasma frequencies missed the measured ones by 13% in the median and were mostly too high, most of all in the magnets Fe and FeSn, at 1.7 and 2.6 times the measured."}, "notes": ["BoltzTraP2 interpolated the bands from 336 irreducible k-points. The sums over the Fermi surface are at 300 K, without spin–orbit coupling. The plasma frequency is Drude's, unscreened. All electrons are taken to have one mean free path λ, which isn't calculated. Correlations that make electrons heavier are left out."], "structure": {"cell": {"a": 4.626, "b": 13.883, "c": 3.188}, "sites": [["Sc", "2a", 0, 0, 0], ["Sc", "4i", 0, 0.3295, 0], ["Ir", "4j", 0, 0.1652, 0.5], ["Zn", "2c", 0.5, 0, 0.5]], "relaxed_in": "r²SCAN", "starting_structure": "a guess, made by putting other elements into another crystal's structure, and relaxing or resizing it with learned potentials"}, "values": {"plasma_frequency_eV": 4.48, "rms_fermi_velocity_1e5_m_per_s": 5.01, "resistivity_times_mean_free_path_1e-16_ohm_m2": 13.2, "lowest_plasma_frequency_eV": 4.0, "highest_plasma_frequency_eV": 4.89, "resistivity_times_mean_free_path_along_best_axis_1e-16_ohm_m2": 10.8, "resistivity_times_mean_free_path_along_worst_axis_1e-16_ohm_m2": 19.1}, "ground_state": {"method": "r²SCAN", "program": "dft", "energy_above_hull_meV_per_atom": 11, "magnetic_order": "none"}, "notes_on_the_results": {"notes": ["The plasma frequency is 4.89 eV along a, 4.50 along b and 4.00 along c, with a root mean square of 4.48. On their own k-mesh, these sums have 0.52 states per eV and atom at the Fermi level.", "The resistivity times λ is 10.8 × 10⁻¹⁶ Ω m² along a, 12.3 along b and 19.1 along c, with a harmonic mean of 13.2."]}, "run_times": {"this_property": ["r²SCAN single point with band energies (6 atoms, 432 k-points, bands at 140 k-points): 16 s on 4 vCPUs (AMD EPYC).", "r²SCAN single point with band energies, 2 runs (6 atoms, 432 k-points): 8 s (bands at 336 k-points) and 9 s (bands at 320 k-points) on 16 vCPUs (AMD EPYC).", "BoltzTraP2, band interpolation and Boltzmann transport, 2 runs (6 atoms, 6 bands): 8 s (140 irreducible k-points) and 9 s (336 irreducible k-points) on 4 vCPUs (Intel Xeon).", "Together these used 6.7 vCPU-minutes."]}}